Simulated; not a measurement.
{"material": "C2/m NbAs₂(001) on Cmce KO(111)", "family": "metals on semiconductors and insulators", "design": {"substrate": "KO", "film": "NbAs2", "fit": 1}, "method": "One abrupt interface between two stoichiometric slabs in vacuum, at 0 K, with the film strained to the substrate. Indices are on the axes of each space group's standard setting. Each crystal was relaxed beforehand in r²SCAN+rVV10 in VASP. The learned potential PET-MAD ranked its faces and endings, and with D3 chose the arrangement, and but for magnetic metals and some other magnets set the film's thinning and inner displacements and each slab's far face, which DFT holds as they are. r²SCAN+rVV10 in our DFT code (PAW, 480 eV, dipole correction) relaxed up to 6 Å on each side of the interface, and the same atoms of each slab alone, for up to three pairs of endings. The values are those of the pair with the highest work of separation less the cost of its two cuts, which is the potential's less what the bare slabs gain in DFT. Band edges are those of the unstrained bulk crystals in HSE06, plus any spin–orbit shift from r²SCAN in VASP, lined up by the atoms' potentials in each slab's middle, and followed to the interface along any field there.", "check_against_measurements": {"summary": "The barriers were compared with published measurements on 249 pairs, whatever face was measured and with a pair's two barriers related by its measured gap, and were 0.45 eV off for electrons and 0.53 for holes (root mean square), with the largest misses on wide gaps. Their differences between two substrates under one metal beat predicting none, though for electrons only narrowly without the gaps of over 5 eV, but those between two metals on one substrate didn't: they were 0.44 eV off against 0.38, though 70% of those measured at 0.2 eV or more had the right sign. The works were compared with those of 62 pairs, mostly from liquid drops on ceramics or glass and then raised by 28% (the median by which the solid metals' calculated surface energies exceed their liquids' measured surface tensions), and were 0.76 J/m² too high on average, most of all on nitrides, SiC and diamond, and their differences were worse than predicting none (1.04 against 0.54 J/m²). The dipole is unchecked. Where two metals' barriers were calculated to differ by 0.65 eV or more, the measured difference was typically a third of that, so a ranking of metals is the calculation's, and may not hold in real contacts. The 25 electron barriers that were calculated at 0.6 eV or less, with 1.5 eV or more for holes, were 0.5 eV too low on average. About a fifth of the library was added after this comparison: most of its magnets, ordered alloys and semimetals, every crystal of over 24 atoms, and those with Pr, Nd or a noble gas. Eleven electron barriers with those metals, seven of them Cr's, were then 0.77 eV off, or 0.43 without Cr on BN, which was 2.2 eV too low. Three more were stopped unfinished.", "properties": {"electron barrier": {"bar": "missed, with an error in a change of substrate of 0.63 eV, against a bar of 0.40 and 1.31 for predicting no change", "least_change_taken_as_resolved": "0.65 eV"}, "hole barrier": {"bar": "missed, with an error in a change of substrate of 0.80 eV, against a bar of 0.40 and 1.71 for predicting no change", "least_change_taken_as_resolved": "0.8 eV"}}, "failed": {"a barrier's change between two metals on one substrate": "an error of 0.44 eV, against a bar of 0.40 and 0.38 for predicting no change", "work of separation": "an error in a change of 1.04 J/m², against a bar of 0.45 and 0.54 for predicting no change"}}, "known_limit": "Against measurements of liquid metals on crystals with a gap, this method's works of separation did worse than predicting no change. They are those of ideal, clean faces, and can be many times the measured ones, above all on diamond, SiC and nitrides.", "warnings": ["Nothing tests how far the two crystals would react in time, or whether this interface could be grown. Other faces, endings or oxygen contents can give very different values."], "caution": "Some of these results are doubtful; see the notes after them.", "substrate": {"formula": "KO", "space_group": "Cmce", "lattice_lengths_A": [6.664, 6.911, 6.423], "face": "(111)", "cells_in_the_ending": 1, "outer_planes_before_relaxing": "K, KO at 0.7 Å, O₂ at 1.3 Å, KO at 1.9 Å", "on_the_relaxed_bare_face": "each element's outermost atom lies at a depth of 0.0 Å for K and 0.6 Å for O", "hse06_gap_eV": 4.24, "r2scan_rvv10_gap_without_spin_orbit_coupling_eV": 2.93, "spin_orbit_coupling_included": false, "bare_ionisation_energy_eV": 3.02, "bare_electron_affinity_eV": -1.22}, "film": {"formula": "NbAs2", "space_group": "C2/m", "lattice_lengths_A": [9.362, 3.405, 7.82], "face": "(001)", "cells_in_the_ending": 1, "outer_planes_before_relaxing": "Nb, As at 0.6 Å, As at 2.1 Å, Nb at 2.7 Å", "on_the_relaxed_bare_face": "each element's outermost atom lies at a depth of 0.0 Å for As and 0.4 Å for Nb", "note": "The lattice lengths are the unstrained crystal's, and the bare levels the strained film's.", "bare_work_function_eV": 4.07}, "fit": "5 cells of NbAs₂(001) on 2 of KO(111), with [100] along [10-1], in 77.0 Å² and 140 atoms; the film is strained by −0.6% and −2.9% in the plane and +1.2% along its normal", "values": {"electron_barrier_eV": 2.58, "hole_barrier_eV": 1.66, "work_of_separation_J_per_m2": 0.56, "shortest_distance_across_A": 1.92, "interface_dipole_eV": 2.7}, "standard_errors": {}, "definitions": {"electron_barrier_eV": "The substrate's conduction edge less the Fermi level.", "hole_barrier_eV": "The Fermi level less the substrate's valence edge.", "work_of_separation_J_per_m2": "The energy to part the interface into two relaxed slabs, with the film still strained.", "shortest_distance_across_A": "The shortest distance between an atom of the substrate and one of the film.", "interface_dipole_eV": "How far joining raises the film's levels against the substrate's, from where a common vacuum level puts them."}, "search": ["the learned potential PET-MAD, with D3's dispersion, relaxed 48 placings of 3 pairs of endings, and has a work of separation of 0.70 J/m² for this one", "KO ends, before relaxing and in one cell of its face, in K, KO at 0.7 Å, O₂ at 1.3 Å, KO at 1.9 Å", "NbAs₂ ends, before relaxing and in one cell of its face, in Nb, As at 0.6 Å, As at 2.1 Å, Nb at 2.7 Å"], "other_endings": ["in the same DFT with NbAs₂ ending in As, As at 0.4 Å, Nb at 2.3 Å, As at 2.9 Å, which ranks 0.12 J/m² behind: electron barrier 3.32 eV, hole barrier 0.92 eV, dipole +2.84 eV and work of separation 0.43 J/m², with a bare work function of 4.95 eV for NbAs₂ and As–K nearest across (its joined cell's furthest atom, of As, moved 0.60 Å; less sure, for a field in a slab)", "in the same DFT with NbAs₂ ending in As, Nb at 1.9 Å, As at 2.5 Å, which ranks 0.15 J/m² behind: electron barrier 3.29 eV, hole barrier 0.94 eV, dipole +3.00 eV and work of separation 0.47 J/m², with a bare work function of 5.08 eV for NbAs₂ and As–K nearest across (its joined cell's furthest atom, of As, moved 1.03 Å)"], "bonding": "shortest distance across 1.92 Å (Nb–O, the film's atom first); contacts within 1.17 times their covalent radii and 0.7 Å of both atoms' shortest: Nb–O 1.3 per nm² at 1.92 Å, As–K 6.5 per nm² at 3.14–3.68 Å, Nb–K 5.2 per nm² at 3.58–3.97 Å", "structure": {"cell_A": [[4.625, 8.017, 0.0], [-4.975, 8.017, 0.0], [0.0, 0.0, 46.08]], "symbols": "K K O O O O K K K K O O O O K K K K O O O O K K K K O O O O K K K K O O O O K K K K O O O O K K K K O O O O K K K K O O O O K K K K O O O O K K K K O O O O K K As As Nb As As Nb As As Nb As As Nb As As Nb As As Nb As As Nb As As Nb As As Nb As As Nb As As Nb As As Nb As As Nb As As Nb As As Nb As As Nb As As Nb As As Nb As As Nb As As Nb", "substrate_atoms": 80, "positions_from_the_learned_potential_A": [[-1.16, 11.92, 6.79], [2.19, 7.41, 7.3], [1.42, 4.81, 7.35], [-1.15, 9.55, 7.94], [-0.27, 8.33, 8.08], [2.27, 5.03, 8.57], [-3.56, 10.45, 8.6], [-0.28, 14.0, 9.3], [-1.07, 9.03, 10.52], [2.34, 4.49, 11.21], [-3.45, 9.95, 11.22], [3.83, 6.65, 11.74], [-0.08, 5.43, 11.89], [-2.57, 10.15, 12.42], [1.42, 7.58, 12.43], [0.01, 3.06, 13.13], [-1.06, 14.17, 14.35], [-2.47, 9.64, 15.05], [1.52, 7.08, 15.05], [-0.97, 11.79, 15.58], [0.09, 2.56, 15.73], [2.4, 7.28, 16.27], [1.6, 4.71, 16.27], [-4.79, 8.2, 16.97], [-0.89, 11.3, 18.19], [2.5, 6.77, 18.89], [1.7, 4.2, 18.9], [-0.79, 8.92, 19.43], [0.08, 7.71, 19.59], [-2.38, 12.42, 20.09], [-3.23, 9.94, 20.08], [0.26, 5.32, 20.85], [-0.8, 8.33, 22.06], [-2.27, 12.24, 23.67], [-2.33, 9.5, 24.28], [-0.54, 14.11, 23.23], [0.23, 4.87, 23.44], [-2.31, 10.3, 25.51], [1.44, 7.1, 24.43], [0.1, 2.33, 24.7], [-0.99, 3.9, 6.79], [-2.61, 7.41, 7.3], [1.24, 12.83, 7.35], [3.65, 9.55, 7.94], [-0.09, 0.32, 8.08], [-2.53, 5.03, 8.57], [1.24, 10.45, 8.6], [-0.1, 5.98, 9.3], [3.73, 9.03, 10.52], [-2.46, 4.49, 11.21], [1.35, 9.95, 11.22], [-0.97, 6.65, 11.74], [-0.26, 13.44, 11.89], [2.23, 10.15, 12.42], [-3.38, 7.58, 12.43], [-0.16, 11.07, 13.13], [-0.89, 6.15, 14.35], [2.33, 9.64, 15.05], [-3.28, 7.08, 15.05], [-0.79, 3.78, 15.58], [-0.08, 10.57, 15.73], [-2.4, 7.28, 16.27], [1.42, 12.73, 16.27], [0.01, 8.2, 16.97], [-0.71, 3.28, 18.19], [-2.3, 6.77, 18.89], [1.52, 12.22, 18.9], [4.01, 8.92, 19.43], [-4.67, 7.74, 19.59], [-2.21, 4.4, 20.09], [1.58, 9.87, 20.07], [0.01, 13.23, 20.85], [3.75, 8.09, 21.95], [-2.09, 3.92, 22.67], [1.51, 9.23, 22.66], [-0.65, 6.05, 23.19], [0.2, 12.83, 23.43], [2.53, 9.5, 23.71], [-2.96, 6.74, 24.51], [0.28, 10.5, 24.57], [-0.72, 6.6, 39.29], [1.57, 7.31, 38.8], [-0.27, 7.41, 36.79], [1.06, 9.69, 36.24], [1.44, 7.07, 34.7], [-1.0, 6.13, 34.12], [0.91, 9.43, 32.22], [-0.32, 7.33, 31.82], [0.79, 5.86, 29.87], [2.07, 8.07, 29.73], [-0.87, 6.45, 27.38], [0.45, 8.59, 27.84], [3.05, 9.81, 39.29], [0.71, 2.5, 38.8], [-1.13, 2.6, 36.79], [0.21, 4.88, 36.24], [0.58, 2.26, 34.7], [2.77, 9.34, 34.12], [0.05, 4.61, 32.22], [-1.15, 2.52, 31.83], [-0.08, 1.06, 29.86], [1.24, 3.24, 29.61], [2.91, 9.61, 27.42], [-0.44, 3.82, 27.81], [2.19, 5.0, 39.29], [-0.49, 13.72, 38.8], [2.64, 5.81, 36.79], [3.98, 8.08, 36.24], [-0.62, 13.48, 34.7], [1.92, 4.53, 34.12], [3.82, 7.82, 32.22], [2.59, 5.71, 31.82], [-1.3, 12.26, 29.85], [-0.02, 14.47, 29.76], [1.98, 4.91, 27.38], [3.39, 7.0, 27.83], [-3.64, 8.21, 39.29], [-1.35, 8.91, 38.8], [-3.19, 9.02, 36.79], [-1.85, 11.29, 36.24], [-1.48, 8.67, 34.7], [-3.91, 7.73, 34.12], [-2.01, 11.03, 32.22], [-3.23, 8.94, 31.82], [-2.15, 7.47, 29.87], [-0.89, 9.68, 29.68], [-3.77, 8.02, 27.51], [-2.4, 10.21, 27.5], [0.13, 11.41, 39.29], [-2.2, 4.1, 38.8], [0.58, 12.22, 36.79], [-2.71, 6.48, 36.24], [-2.33, 3.86, 34.7], [-0.14, 10.94, 34.12], [-2.86, 6.22, 32.22], [0.53, 12.12, 31.82], [1.63, 10.68, 29.88], [-1.68, 4.86, 29.75], [0.14, 11.25, 27.56], [-3.28, 5.42, 27.87]], "relaxed_positions_A": [[-1.16, 11.92, 6.79], [2.19, 7.41, 7.3], [1.42, 4.81, 7.35], [-1.15, 9.55, 7.94], [-0.27, 8.33, 8.08], [2.27, 5.03, 8.57], [-3.56, 10.45, 8.6], [-0.28, 14.0, 9.3], [-1.07, 9.03, 10.52], [2.34, 4.49, 11.21], [-3.45, 9.95, 11.22], [3.83, 6.65, 11.74], [-0.08, 5.43, 11.89], [-2.57, 10.15, 12.42], [1.42, 7.58, 12.43], [0.01, 3.06, 13.13], [-1.06, 14.17, 14.35], [-2.47, 9.64, 15.05], [1.52, 7.08, 15.05], [-0.97, 11.79, 15.58], [0.09, 2.56, 15.73], [2.4, 7.28, 16.27], [1.6, 4.71, 16.27], [-4.79, 8.2, 16.97], [-0.89, 11.3, 18.19], [2.5, 6.77, 18.89], [1.7, 4.2, 18.9], [-0.79, 8.92, 19.43], [0.08, 7.71, 19.59], [-2.36, 12.43, 20.07], [-3.23, 9.94, 20.1], [0.28, 5.32, 20.85], [-0.78, 8.36, 22.02], [-2.22, 12.34, 23.85], [-2.27, 9.61, 24.15], [-0.48, 14.15, 23.23], [0.27, 4.91, 23.46], [-2.29, 10.13, 25.48], [1.42, 7.17, 24.42], [0.09, 2.31, 24.65], [-0.99, 3.9, 6.79], [-2.61, 7.41, 7.3], [1.24, 12.83, 7.35], [3.65, 9.55, 7.94], [-0.09, 0.32, 8.08], [-2.53, 5.03, 8.57], [1.24, 10.45, 8.6], [-0.1, 5.98, 9.3], [3.73, 9.03, 10.52], [-2.46, 4.49, 11.21], [1.35, 9.95, 11.22], [-0.97, 6.65, 11.74], [-0.26, 13.44, 11.89], [2.23, 10.15, 12.42], [-3.38, 7.58, 12.43], [-0.16, 11.07, 13.13], [-0.89, 6.15, 14.35], [2.33, 9.64, 15.05], [-3.28, 7.08, 15.05], [-0.79, 3.78, 15.58], [-0.08, 10.57, 15.73], [-2.4, 7.28, 16.27], [1.42, 12.73, 16.27], [0.01, 8.2, 16.97], [-0.71, 3.28, 18.19], [-2.3, 6.77, 18.89], [1.52, 12.22, 18.9], [4.01, 8.92, 19.43], [-4.68, 7.74, 19.59], [-2.2, 4.4, 20.08], [1.58, 9.88, 20.07], [0.0, 13.21, 20.86], [3.71, 8.06, 21.91], [-2.06, 3.96, 22.67], [1.51, 9.24, 22.67], [-0.6, 6.09, 23.17], [0.24, 12.87, 23.46], [2.57, 9.53, 23.66], [-2.88, 6.76, 24.48], [0.35, 10.55, 24.55], [-0.73, 6.62, 39.33], [1.56, 7.32, 38.84], [-0.28, 7.42, 36.83], [1.05, 9.7, 36.27], [1.43, 7.08, 34.74], [-1.01, 6.14, 34.15], [0.9, 9.44, 32.26], [-0.33, 7.34, 31.86], [0.78, 5.88, 29.92], [2.05, 8.09, 29.75], [-0.9, 6.42, 27.45], [0.4, 8.58, 27.89], [3.04, 9.82, 39.33], [0.7, 2.51, 38.84], [-1.14, 2.61, 36.83], [0.2, 4.89, 36.27], [0.57, 2.27, 34.74], [2.76, 9.35, 34.15], [0.04, 4.63, 32.26], [-1.18, 2.53, 31.87], [-0.11, 1.05, 29.94], [1.24, 3.22, 29.59], [2.89, 9.58, 27.5], [-0.47, 3.81, 27.85], [2.18, 5.01, 39.33], [-0.5, 13.74, 38.84], [2.63, 5.82, 36.83], [3.97, 8.09, 36.27], [-0.63, 13.49, 34.74], [1.91, 4.54, 34.15], [3.81, 7.83, 32.26], [2.57, 5.73, 31.86], [-1.33, 12.25, 29.9], [-0.03, 14.48, 29.8], [1.99, 4.87, 27.41], [3.39, 6.98, 27.86], [-3.65, 8.22, 39.33], [-1.36, 8.92, 38.84], [-3.2, 9.03, 36.83], [-1.86, 11.3, 36.27], [-1.49, 8.68, 34.74], [-3.92, 7.74, 34.15], [-2.02, 11.04, 32.26], [-3.26, 8.95, 31.86], [-2.17, 7.46, 29.94], [-0.92, 9.69, 29.69], [-3.82, 8.02, 27.54], [-2.36, 10.24, 27.39], [0.12, 11.43, 39.33], [-2.21, 4.11, 38.84], [0.57, 12.23, 36.83], [-2.72, 6.49, 36.27], [-2.34, 3.87, 34.74], [-0.15, 10.95, 34.15], [-2.87, 6.23, 32.26], [0.51, 12.14, 31.86], [1.61, 10.69, 29.94], [-1.69, 4.86, 29.78], [0.14, 11.23, 27.61], [-3.32, 5.42, 27.92]], "largest_force_eV_per_A": 0.049}, "notes_on_the_results": {"warnings": ["NbAs₂ has few states at its Fermi level, which its faces, strain or doping can therefore move, and it's calculated without spin–orbit coupling.", "The joined cell has rearranged, moving an atom of O in KO by 1.7 Å, and another search could end elsewhere."]}, "run_times": ["structure search with the learned potential PET-MAD and D3 (140 atoms): 237 s on 16 vCPUs (Intel Xeon).", "r²SCAN+rVV10 potentials and edges of a bulk crystal in our DFT code (8 atoms): 4 s on 16 vCPUs (AMD EPYC).", "HSE06 band edges of a bulk crystal in our DFT code (8 atoms): 7 s on 16 vCPUs (AMD EPYC).", "r²SCAN+rVV10 relaxation of a slab in our DFT code, 7 runs (60 to 140 atoms): 80 to 2,072 s each on 16 vCPUs (Intel Xeon).", "r²SCAN+rVV10 single point of a slab in our DFT code, 3 runs (140 atoms): 672 to 1,091 s each on 60 vCPUs (Intel Xeon).", "r²SCAN+rVV10 single point of a slab in our DFT code, 4 runs (60 to 80 atoms): 183 to 290 s each on 16 vCPUs (AMD EPYC, Intel Xeon)."]}